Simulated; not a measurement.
{"property": "how strain changes a point defect's energies", "host": "β-Si3N4", "formula": "Si3N4", "defect": "Ge on a site of Si paired with a vacancy of Si", "symbol": "Ge_Si–v_Si", "method": "Plane-wave PAW DFT, in a supercell of 168 sites with one k-point away from Γ, Gaussian smearing of 0.01 eV and no symmetry, at 0 K and without vibrations, dispersion or spin–orbit coupling. Each charge starts from its own lowest site, structure and spin, which a search of many sites, rebonded shapes and random moves had found in r²SCAN and HSE06, without strain and with an older build. HSE06 relaxed the atoms to 0.005 eV/Å without strain, and to 0.01 at each strain of the series. DD-r²SCAN and r²SCAN each moved the atoms again, without strain. Each method has its own lattice and elastic constants, and its cutoff's middle is 510 eV in HSE06, 570 eV in DD-r²SCAN and 570 eV in r²SCAN. DD-r²SCAN is a dielectric-dependent global hybrid on r²SCAN, whose 24.8% of exact exchange is the inverse of r²SCAN's optical permittivity. Each relaxed cell was searched for lower electronic states, with an open shell's net spin held. A strained one starts from the unstrained structure and magnetic order, so another form may come lower under strain. Dipoles come from the stress less the perfect supercell's, averaged over the defect's own symmetry. Charged formation energies have Kumagai and Oba's correction, with r²SCAN's static permittivity and its slope in the strain. Their dipoles take the band edge's own slope, in place of the program's estimated offset.", "known_error": "Against measurements, and as a share of their mean size, HSE06 missed the volumes of 12 dopants in Si, Ge, GaAs and diamond by 20% on average, the pressure shifts of 16 levels in Si, Ge, GaAs and InP by 19%, and the traceless dipoles of 6 defects in Si and diamond by 26%, with every clear sign right. Most of those levels' shifts are largely the band's own. No other host was checked, and so no oxide or nitride.", "definitions": "Strain and stress are positive in tension. The conventional cell's a lies along x and its b in the plane of x and y, and tensors are listed as xx, yy, zz, yz, xz and xy. The elastic dipole is minus the formation energy's slope in the strain, with the atoms' chemical potentials fixed. The relaxation volume is that energy's slope in the pressure, where 1 Å³ is 6.24 meV/GPa. It's the crystal's change of volume at a fixed number of sites. An atom's listed neighbours are only its nearest, and may leave out bonds that are over about a tenth longer. So these volumes and the series leave out the new site that a vacancy's atom may take elsewhere, which its formation volume and enthalpy would include. A charged defect's values depend on where its electrons go, and have the Fermi level tied to the valence band's top unless they name the conduction band. Where a strain splits either edge, dipoles and slopes take its mean, while the series takes the highest valence state and the lowest conduction one. Under biaxial strain the crystal is a film on the named plane with a free face, and under uniaxial stress a bar along the named direction with free sides, both by linear elasticity. Slopes are for the printed orientation under each equivalent plane or direction. The series takes at each sign the one that lowers the energy most, as if the defect could turn. Each charge is oriented and turned by itself, so the difference of two charges' printed slopes needn't be a level's. The values hold only for the printed form and its copies under the host's symmetry. Any form on an unlike site or along an unlike bond wasn't strained, though it can lie close in energy and have slopes of the other sign.", "notes": ["By the search it can also take the charge -4 and 0, at which it wasn't strained.", "All the methods share a supercell and k-point that needn't have the host's symmetry. Where an unpaired electron has nearly equal orbitals to choose from, that can pick one or turn the dipole.", "At a biaxial strain of -2% in HSE06, the charge -1 may have changed its form, as an atom moved 0.26 Å and its energy is 16 meV lower than the stresses account for."], "host_crystal": {"space_group": "P6_3/m", "a_b_c_Å": {"HSE06": [7.598, 7.598, 2.903], "DD-r²SCAN": [7.566, 7.566, 2.892], "r²SCAN": [7.605, 7.605, 2.906]}, "volume_per_atom_Å3": {"HSE06": 10.36, "DD-r²SCAN": 10.24, "r²SCAN": 10.4}, "bulk_modulus_GPa": {"HSE06": 257, "DD-r²SCAN": 269, "r²SCAN": 254}, "elastic_constants_in_HSE06_GPa": {"C11": 439, "C12": 199, "C13": 116, "C33": 571, "C44": 109, "C66": 120}, "band_gap_eV": {"HSE06": 5.78, "DD-r²SCAN": 7.01, "r²SCAN": 4.99}, "gap_under_pressure_meV_per_GPa": {"HSE06": 13.8, "DD-r²SCAN": 14.1, "r²SCAN": 14.4}, "dipole_to_add_per_unit_charge_for_the_conduction_band_in_HSE06_eV": [-4.3, -4.3, 21.1, 0.0, 0.0, 0.0]}, "states": [{"charge": -1, "net_spin_μB": 1, "structure_in_HSE06": {"point_group_within_0.04_Å": "1", "in_words": "One Ge lies between the sites, with 4 N at 1.80 to 1.87 Å. One N lies between the sites, with 1 N at 1.47 Å, 1 Si at 1.76 Å and 1 Ge at 1.80 Å. A site of Si, which in the perfect crystal has 4 neighbours at a mean 1.73 Å, is empty, with 1 N at 1.70 Å and 2 N at 1.87 to 1.88 Å from its middle. A site of Si, which in the perfect crystal has 4 neighbours at a mean 1.73 Å, is empty, with 3 N at 1.80 to 1.95 Å from its middle. A site of N, which in the perfect crystal has 3 neighbours at a mean 1.73 Å, is empty, with 1 Si at 1.85 Å from its middle. The host's other largest moves are N by 0.32 Å. The largest moments, in μB, are 0.69 on N.", "nearest_atoms_Å": ["Ge -0.66 -0.67 -0.01", "N 1.10 -0.28 0.01", "N 1.83 -1.56 0.00", "Si 2.14 1.13 0.00", "N -2.26 0.30 0.01", "N -0.92 2.59 -1.52", "N -0.77 -1.68 -1.54", "N -0.77 -1.68 1.53", "N -1.15 2.64 1.64"]}, "Bader_charges_and_volumes_in_HSE06": "Ge +2.22 e and 8.4 Å³; N -1.31 e and 11.9 Å³; the perfect host's N -2.39 e and 15.7 Å³; the perfect host's Si +3.19 e and 3.2 Å³", "elastic_dipole_eV": {"HSE06": [5.7, -2.1, 7.9, -0.4, -1.3, 6.4], "DD-r²SCAN": [5.7, -2.1, 7.9, -0.4, -1.3, 6.5], "r²SCAN": [6.3, -1.9, 7.4, -0.4, -1.1, 6.2]}, "relaxation_volume_Å3": {"HSE06": 2.3, "DD-r²SCAN": 2.2, "r²SCAN": 2.4}, "relaxation_volume_with_the_Fermi_level_at_the_conduction_band_Å3": {"HSE06": 0.1, "DD-r²SCAN": 0.0, "r²SCAN": 0.1}, "slopes_of_the_formation_energy": {"meV_per_%_of_biaxial_strain": {"(0 0 1)": {"HSE06": -4, "DD-r²SCAN": -5, "r²SCAN": -14}}, "meV_per_%_of_strain_under_uniaxial_stress": {"[1 0 0]": {"HSE06": -57, "DD-r²SCAN": -57, "r²SCAN": -62}, "[1 1 0]": {"HSE06": -52, "DD-r²SCAN": -55, "r²SCAN": -52}, "[0 1 0]": {"HSE06": 105, "DD-r²SCAN": 107, "r²SCAN": 102}}}}, {"charge": -2, "net_spin_μB": 0, "structure_in_HSE06": {"point_group_within_0.1_Å": "m", "in_words": "One Ge lies between the sites, with 4 N at 1.80 to 1.87 Å. One N lies between the sites, with 1 N at 1.47 Å, 1 Si at 1.76 Å and 1 Ge at 1.80 Å. A site of Si, which in the perfect crystal has 4 neighbours at a mean 1.73 Å, is empty, with 1 N at 1.70 Å and 2 N at 1.87 Å from its middle. A site of Si, which in the perfect crystal has 4 neighbours at a mean 1.73 Å, is empty, with 3 N at 1.81 to 1.86 Å from its middle. A site of N, which in the perfect crystal has 3 neighbours at a mean 1.73 Å, is empty, with 1 Si at 1.84 Å from its middle. The host's other largest moves are N by 0.32 Å.", "nearest_atoms_Å": ["Ge -0.66 -0.65 0.00", "N 1.10 -0.29 0.00", "N 1.83 -1.57 0.00", "Si 2.13 1.14 0.00", "N -2.27 0.29 0.00", "N -0.77 -1.68 -1.54", "N -0.91 2.58 -1.55", "N -0.77 -1.68 1.53", "N -0.90 2.58 1.56"]}, "Bader_charges_and_volumes_in_HSE06": "Ge +2.22 e and 8.4 Å³; N -1.31 e and 11.9 Å³", "elastic_dipole_eV": {"HSE06": [4.0, -2.6, 11.0, 0.0, 0.0, 5.2], "DD-r²SCAN": [3.9, -2.8, 11.1, 0.0, 0.0, 5.5], "r²SCAN": [4.6, -2.2, 10.9, 0.0, 0.0, 5.1]}, "relaxation_volume_Å3": {"HSE06": 2.4, "DD-r²SCAN": 2.3, "r²SCAN": 2.7}, "relaxation_volume_with_the_Fermi_level_at_the_conduction_band_Å3": {"HSE06": -2.0, "DD-r²SCAN": -2.2, "r²SCAN": -2.0}, "slopes_of_the_formation_energy": {"meV_per_%_of_biaxial_strain": {"(0 0 1)": {"HSE06": 32, "DD-r²SCAN": 33, "r²SCAN": 19}}, "meV_per_%_of_strain_under_uniaxial_stress": {"[1 0 0]": {"HSE06": -38, "DD-r²SCAN": -38, "r²SCAN": -43}, "[1 1 0]": {"HSE06": -31, "DD-r²SCAN": -34, "r²SCAN": -33}, "[0 1 0]": {"HSE06": 96, "DD-r²SCAN": 101, "r²SCAN": 93}}}}], "levels": [{"transition": "(-1/-2)", "above_the_valence_band_eV": {"HSE06": 1.64, "DD-r²SCAN": 2.27, "r²SCAN": 1.09}, "growth_of_its_distance_from_the_valence_band_meV_per_GPa": {"HSE06": 1, "DD-r²SCAN": 0, "r²SCAN": 2}, "growth_of_its_distance_from_the_conduction_band_meV_per_GPa": {"HSE06": 13, "DD-r²SCAN": 14, "r²SCAN": 13}}], "agreement_of_the_methods": "Each of the defect's volumes and slopes has 3 methods. Of the 12 that aren't close to zero, they agree on every sign, and their range is a median 9% of the largest size.", "series_in_HSE06": {"hydrostatic_pressure": {"volume_change_%": [-1.5, 0.0, 1.5], "pressure_GPa": [3.96, 0.0, -3.74], "band_gap_eV": [5.837, 5.784, 5.731], "charge_-1": {"change_in_formation_energy_meV": [45, 0, -66], "mean_distance_from_Ge_to_its_4_nearest_N_Å": [1.83, 1.839, 1.847], "mean_distance_from_an_empty_site_of_Si_to_its_neighbours_less_any_that_has_left_its_site_Å": [1.816, 1.838, 1.861]}, "charge_-2": {"change_in_formation_energy_meV": [48, 0, -68], "mean_distance_from_Ge_to_its_4_nearest_N_Å": [1.833, 1.841, 1.849], "mean_distance_from_an_empty_site_of_Si_to_its_neighbours_less_any_that_has_left_its_site_Å": [1.806, 1.828, 1.849]}, "(-1/-2)_above_the_valence_band_eV": [1.641, 1.638, 1.636]}, "biaxial_strain_on_(0 0 1)": {"strain_%": [-2.0, -1.0, 0.0, 1.0, 2.0], "stress_GPa": [-12.24, -6.02, 0.0, 5.8, 11.34], "volume_change_per_unit_strain": 1.59, "band_gap_eV": [5.433, 5.61, 5.784, 5.918, 5.763], "rise_of_the_valence_top_beyond_its_mean_slope_meV": [2, 1, 0, 1, 4], "charge_-1": {"change_in_formation_energy_meV": [-113, -19, 0, -29, -108], "mean_distance_from_Ge_to_its_4_nearest_N_Å": [1.825, 1.831, 1.839, 1.847, 1.856], "mean_distance_from_an_empty_site_of_Si_to_its_neighbours_less_any_that_has_left_its_site_Å": [1.778, 1.816, 1.838, 1.86, 1.881]}, "charge_-2": {"change_in_formation_energy_meV": [-156, -54, 0, 4, -45], "mean_distance_from_Ge_to_its_4_nearest_N_Å": [1.825, 1.833, 1.841, 1.849, 1.858], "mean_distance_from_an_empty_site_of_Si_to_its_neighbours_less_any_that_has_left_its_site_Å": [1.784, 1.805, 1.828, 1.85, 1.873]}, "(-1/-2)_above_the_valence_band_eV": [1.595, 1.603, 1.638, 1.672, 1.701]}, "uniaxial_stress_along_[1 0 0]_unless_another_is_named": {"strain_%": [-1.0, 0.0, 1.0], "stress_GPa": [-3.38, 0.0, 3.43], "volume_change_per_unit_strain": 0.46, "band_gap_eV": [5.732, 5.784, 5.831], "charge_-1": {"direction": ["[0 1 0]", null, "[1 0 0]"], "change_in_formation_energy_meV": [-109, 0, -63], "mean_distance_from_Ge_to_its_4_nearest_N_Å": [1.838, 1.839, 1.846], "mean_distance_from_an_empty_site_of_Si_to_its_neighbours_less_any_that_has_left_its_site_Å": [1.833, 1.838, 1.84]}, "charge_-2": {"direction": ["[0 1 0]", null, "[1 0 0]"], "change_in_formation_energy_meV": [-101, 0, -46], "mean_distance_from_Ge_to_its_4_nearest_N_Å": [1.841, 1.841, 1.848], "mean_distance_from_an_empty_site_of_Si_to_its_neighbours_less_any_that_has_left_its_site_Å": [1.821, 1.828, 1.831]}, "(-1/-2)_above_the_valence_band_eV": [1.646, 1.638, 1.655]}}, "run_times": ["HSE06 relaxation and search for lower states of the perfect supercell, in the DFT code (168 atoms): 25 s on one H200.", "HSE06 relaxation and search for lower states, in the DFT code, 3 runs (167 atoms): 32 to 45 s each on one H100.", "HSE06 relaxations and searches for lower states under strain of the perfect supercell, in the DFT code, 4 runs (168 atoms): 36 to 72 s each on one H200.", "HSE06 relaxations and searches for lower states under strain, in the DFT code, 2 runs (167 atoms): 138 to 193 s each on one H100.", "DD-r²SCAN relaxation and search for lower states of the perfect supercell, in the DFT code (168 atoms): 33 s on one H100.", "DD-r²SCAN relaxation and search for lower states, in the DFT code, 2 runs (167 atoms): 34 to 44 s each on one H100.", "r²SCAN relaxation and search for lower states of the perfect supercell, in the DFT code (168 atoms): 95 s on 8 vCPUs (AMD EPYC).", "r²SCAN relaxation and search for lower states, in the DFT code, 2 runs (167 atoms): 144 to 199 s each on 8 vCPUs (AMD EPYC, Intel Xeon)."]}